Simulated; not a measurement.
{"material": "amorphous Si₇₂Ta₁₄Y₁₄ oxynitride with 22% N", "family": "silicate, aluminate and oxynitride glasses", "design": {"Al": 0, "Mg": 0, "Sr": 0, "La": 0, "Y": 14, "Sc": 0, "Ta": 14, "Ti": 0, "nitrogen": 22}, "nominal_atomic_percent": {"Si": 25.7, "Ta": 5.0, "Y": 5.0, "O": 50.16, "N": 14.15}, "method": "One small cell of this glass, which a learned potential quenched from the melt. r²SCAN in the DFT code relaxed the atoms without spin, in a cell whose volume the potential had set, and HSE06 was run on the result. A gap lies between a cell's highest filled and lowest empty levels at Γ, so tail and defect states count. The formation energy is from the elements' crystals and O₂ and N₂ molecules, with no correction. The quench is many orders of magnitude faster than any real melt's, and the glass has no hydrogen or pores, so a deposited film may be denser or lighter. This composition may crystallise, unmix or lose nitrogen when it is really melted.", "check_against_measurements": "None of these values has been checked against measurements.", "atoms_in_the_cell": {"N": 11, "O": 41, "Si": 20, "Ta": 4, "Y": 5}, "shows_crystalline_order": false, "formation_energy_ev_per_atom": -2.595, "r2scan_gap_ev": 3.058, "hse06_gap_ev": 4.044, "relaxation": {"converged": true, "steps": 11, "energy_change_ev": -0.198, "largest_force_left_ev_per_angstrom": 0.013}, "structure_from_the_learned_potential": {"cubic_cell_side_angstrom": 10.397, "positions_angstrom": {"N": [[8.351, 3.116, 9.038], [3.331, 0.822, 0.146], [9.3, 4.042, 4.153], [8.923, 6.579, 5.029], [9.719, 1.989, 2.448], [10.325, 7.347, 10.056], [1.585, 6.038, 4.6], [5.535, 9.84, 8.956], [9.664, 8.202, 7.34], [2.034, 3.62, 5.794], [1.474, 6.477, 7.721]], "O": [[1.434, 3.574, 2.957], [7.046, 0.057, 3.249], [10.073, 10.053, 0.863], [7.768, 1.744, 6.701], [6.251, 2.171, 4.706], [9.431, 5.594, 8.128], [9.252, 7.635, 1.797], [1.39, 6.849, 1.87], [9.427, 0.51, 8.135], [6.964, 7.98, 6.164], [4.29, 0.044, 2.821], [1.687, 0.492, 2.321], [7.555, 5.545, 2.64], [2.364, 2.456, 8.599], [2.942, 9.041, 7.848], [7.124, 1.046, 10.368], [4.306, 7.392, 6.067], [8.014, 8.967, 10.078], [4.147, 5.188, 8.209], [5.941, 9.298, 1.18], [5.299, 3.471, 6.643], [5.621, 8.284, 3.753], [0.908, 0.186, 6.417], [8.955, 9.643, 5.561], [10.227, 2.789, 7.086], [3.37, 1.223, 6.328], [10.088, 4.891, 1.574], [2.363, 8.536, 3.831], [4.436, 3.977, 4.202], [3.152, 8.889, 0.992], [6.815, 4.836, 4.996], [3.006, 3.686, 0.42], [5.561, 5.661, 0.857], [3.433, 6.056, 2.919], [8.043, 5.529, 10.376], [5.668, 2.957, 9.086], [6.805, 5.144, 8.104], [3.802, 7.384, 9.507], [5.104, 9.78, 5.763], [0.912, 1.951, 0.273], [6.963, 3.452, 1.017]], "Si": [[8.202, 4.856, 8.916], [10.312, 6.489, 1.242], [5.767, 9.64, 2.779], [2.152, 7.034, 3.357], [7.016, 2.6, 10.052], [10.17, 3.619, 2.736], [0.332, 1.031, 1.497], [8.159, 5.331, 4.155], [3.092, 10.376, 1.676], [9.39, 8.635, 0.466], [2.459, 2.297, 10.248], [9.899, 9.867, 6.949], [7.0, 5.104, 1.201], [5.579, 8.271, 5.395], [5.453, 4.255, 8.065], [10.374, 7.003, 8.386], [6.677, 9.877, 10.226], [8.928, 2.06, 7.78], [8.587, 7.95, 5.904], [5.753, 3.643, 5.041]], "Ta": [[3.788, 9.438, 9.55], [2.589, 4.456, 4.136], [3.282, 6.895, 7.721], [1.773, 2.111, 6.878]], "Y": [[5.603, 1.132, 6.91], [8.249, 1.433, 4.249], [3.521, 5.753, 0.725], [0.118, 5.052, 6.003], [2.879, 9.599, 5.597]]}}, "structure_relaxed_by_dft": {"cubic_cell_side_angstrom": 10.397, "positions_angstrom": {"N": [[8.379, 3.097, 9.077], [3.333, 0.815, 0.139], [9.261, 4.037, 4.129], [8.91, 6.582, 5.022], [9.725, 1.995, 2.432], [10.313, 7.373, 10.066], [1.533, 5.965, 4.577], [5.536, 9.839, 8.983], [9.687, 8.179, 7.327], [1.978, 3.594, 5.78], [1.502, 6.507, 7.735]], "O": [[1.427, 3.588, 2.898], [7.055, 0.033, 3.274], [10.097, 10.065, 0.855], [7.753, 1.722, 6.742], [6.256, 2.171, 4.731], [9.474, 5.578, 8.133], [9.261, 7.677, 1.812], [1.381, 6.84, 1.876], [9.439, 0.487, 8.144], [6.956, 7.988, 6.18], [4.3, 0.047, 2.822], [1.705, 0.497, 2.317], [7.537, 5.581, 2.62], [2.374, 2.491, 8.58], [2.965, 9.017, 7.844], [7.107, 1.048, 0.009], [4.285, 7.412, 6.058], [8.023, 8.985, 10.082], [4.207, 5.211, 8.187], [5.961, 9.287, 1.21], [5.284, 3.485, 6.627], [5.611, 8.287, 3.781], [0.899, 0.182, 6.408], [8.94, 9.639, 5.578], [10.2, 2.757, 7.079], [3.336, 1.213, 6.328], [10.056, 4.928, 1.592], [2.328, 8.493, 3.845], [4.431, 3.936, 4.166], [3.197, 8.894, 0.987], [6.799, 4.851, 4.981], [3.035, 3.697, 0.409], [5.579, 5.709, 0.801], [3.421, 6.029, 2.958], [8.053, 5.536, 10.362], [5.696, 2.945, 9.06], [6.87, 5.105, 8.069], [3.749, 7.377, 9.532], [5.093, 9.792, 5.775], [0.945, 1.97, 0.27], [6.944, 3.474, 1.023]], "Si": [[8.244, 4.835, 8.922], [10.299, 6.513, 1.262], [5.765, 9.636, 2.805], [2.129, 6.994, 3.369], [7.02, 2.601, 10.067], [10.154, 3.631, 2.717], [0.357, 1.045, 1.488], [8.133, 5.345, 4.135], [3.108, 10.377, 1.678], [9.392, 8.659, 0.483], [2.491, 2.309, 10.233], [9.897, 9.857, 6.947], [6.994, 5.126, 1.177], [5.569, 8.286, 5.416], [5.494, 4.254, 8.049], [10.395, 7.001, 8.406], [6.671, 9.873, 10.258], [8.923, 2.033, 7.806], [8.579, 7.948, 5.906], [5.74, 3.649, 5.021]], "Ta": [[3.778, 9.447, 9.556], [2.575, 4.414, 4.115], [3.316, 6.908, 7.757], [1.756, 2.11, 6.879]], "Y": [[5.602, 1.161, 6.873], [8.256, 1.449, 4.212], [3.528, 5.758, 0.772], [0.072, 5.032, 5.964], [2.857, 9.583, 5.585]]}}, "run_times": ["a learned potential's quench at 7 K/ps in LAMMPS, 4 melts to a run, 4 runs (398 atoms): 3,208 to 3,601 s each on 4 vCPUs (Intel Xeon).", "a learned potential's quench of 6 small cells in LAMMPS (81 atoms): 176 s on 4 vCPUs (Intel Xeon).", "r²SCAN relaxation, 6 runs (79 to 81 atoms): 52 to 84 s each on 16 vCPUs (AMD EPYC).", "r²SCAN single point, 6 runs (79 to 81 atoms): 6 to 10 s each on 16 vCPUs (AMD EPYC, Intel Xeon).", "HSE06 single point, 6 runs (79 to 81 atoms): 20 to 25 s each on 16 vCPUs (AMD EPYC)."]}